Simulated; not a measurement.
{"formula": "Sr2GaCmO5", "space_group": "Fmmm", "property": "magnetic ordering temperature, exchange couplings and magnons", "method": {"name": "r²SCAN fit to collinear orders' energies, with a classical Monte Carlo", "program": "The DFT code and UppASD 6.0.2", "known_error": "Our tests had too few crystals with such spins to give its error."}, "notes": ["These values belong to the calculated collinear order, which may well not be the real one, and another order would have others.", "The couplings are from the energies of collinear orders, with the relaxed crystal held. 15 runs were made, in cells of up to 36 atoms. The k-meshes have 16 to 32 points.", "The Curie–Weiss temperature is much rougher than an ordering temperature, and can have the wrong sign where couplings compete.", "With the same couplings, quantum spins S would have mean-field and Curie–Weiss temperatures (S + 1)/S times as large as these classical ones.", "The remaining notes are on the crystal's structure and ground state.", "Nearly all the compounds of Cm from which the hull is built are copies of like elements' compounds, so a missing competing phase is likelier than usual.", "The gap in r²SCAN is typically 20 to 30% too narrow, by our tests.", "With spin–orbit coupling a gap in r²SCAN is usually too narrow, so it needn't be nearer the real one than the gap without.", "r²SCAN can choose the wrong magnetic order, or give one to a crystal that really has none."], "caution": "Some of these results are doubtful; see the notes after them.", "values": {"neel_temperature_K": null}, "structure": {"cell": {"a": 9.523, "b": 9.516, "c": 11.261}, "sites": [["Sr", "8f", 0.25, 0.25, 0.25], ["Sr", "8h", 0, 0.173, 0], ["Ga", "8i", 0, 0, 0.2477], ["Cm", "8g", 0.3218, 0, 0], ["O", "8e", 0.25, 0.25, 0], ["O", "16m", 0, 0.1416, 0.3571], ["O", "16n", 0.1506, 0, 0.1445]], "relaxed_in": "r²SCAN", "starting_structure": "a guess, made by putting other elements into another crystal's structure, with its cell estimated from like compounds, by learned potentials and a fit to DFT's volumes"}, "ground_state": {"method": "r²SCAN", "program": "dft", "energy_above_hull_meV_per_atom": 11, "magnetic_order": "antiferromagnetic"}, "notes_on_the_results": {"notes": ["Because of the f moments of Cm, none of the figures below is given as a value.", "They are fitted to E = −Σ J e·e over pairs of unit vectors, so a positive J favours parallel spins. There are 7 couplings, out to 7.4 Å, which take in those of longer bonds. Of the couplings, 2 are too small to tell from none, and taken as none. The fit misses the energies by 0.01 meV per spin, where those energies span 1.8 meV per spin. The spins are Cm 7.0 μB, by the orders' net moments. Spin–orbit coupling is left out, and the functional describes the f moments of Cm badly, so what follows may be far from the truth. One of the orders lies 0.14 meV per spin below the calculated order.", "The chief couplings in meV, each with the first atom's number of such neighbours and how their spins lie: Cm–Cm −0.80 (2 at 4.95 Å, opposed), −0.05 (2 at 5.79 Å, opposed), +0.03 (1 at 6.13 Å, opposed), −0.01 (4 at 6.73 Å, parallel), −0.02 (4 at 7.37 Å, parallel).", "All of one atom's couplings add up to: Cm +1.56 meV. In such a sum each counts as positive where it favours this order. In the model, parallel spins lie 1.7 meV per spin above this order, with the structure held.", "Cooled in UppASD, the model ends in another collinear order, 0.15 meV per spin below this order. That gain is 16.1% of the cooled state's energy. In that state the Cm–Cm pairs at 6.73 Å that are parallel in this order have a mean cosine of −1.00, and the Cm–Cm pairs at 7.37 Å that are parallel in this order have a mean cosine of −1.00.", "In a classical Monte Carlo (UppASD) the cooled state orders at 3.4 K, against 7.2 K in mean field. That state isn't the collinear order that was calculated. The Curie–Weiss temperature is −7.0 K for these classical spins."]}, "run_times": {"this_property": ["r²SCAN single point, 12 runs (spin-polarised): from 52 s (18 atoms, 32 k-points) to 2.1 min (36 atoms, 16 k-points) on 4 vCPUs (Intel Xeon), summing to 17 min.", "r²SCAN single point, 3 runs (36 atoms, 24 k-points, spin-polarised): 37 to 84 s each on 16 vCPUs (Intel Xeon), summing to 2.9 min.", "UppASD, classical Heisenberg Monte Carlo temperature scan with the model's ground state (2 spins and 13 couplings per cell, supercells of some thousands of spins): 27 s on 16 vCPUs (Intel Xeon).", "Together these used 2.0 vCPU-hours."]}}